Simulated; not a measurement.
{"formula": "Fr2RaZn3F12", "space_group": "R-3m", "property": "band gap", "method": {"name": "HSE06, without phonons or spin–orbit coupling", "program": "dft", "known_error": "In our tests HSE06 and r²SCAN disagreed on which magnets are half-metals, as on Co₂MnSi and Co₂FeSi, and we have no test of one spin's gap against measurement."}, "notes": ["HSE06 exaggerates a metal's splitting of the spins, and can make a half-metal of one that really has no such gap, or no moments.", "The calculation keeps the crystal's symmetry, so it could miss a gap that needs orbitals or charges to order, or atoms to pair.", "The remaining notes are on the crystal's structure and ground state.", "Nearly all the compounds of Fr and Ra from which the hull is built are copies of like elements' compounds, so a missing competing phase is likelier than usual.", "Without a U, r²SCAN can turn an insulating oxide or halide with moments into a metal.", "r²SCAN can give a metal moments that are too large, or that the real one lacks, and can choose the wrong order."], "caution": "The crystal's structure or ground state is in some doubt; see the notes after the results.", "structure": {"cell": {"a": 7.635, "c": 18.153}, "sites": [["Fr", "6c", 0, 0, 0.3926], ["Ra", "3a", 0, 0, 0], ["Zn", "9d", 0.5, 0, 0.5], ["F", "18h", 0.1234, 0.8766, 0.1484], ["F", "18h", 0.1459, 0.8541, 0.7311]], "relaxed_in": "r²SCAN", "starting_structure": "a guess, made by putting other elements into another crystal's structure, with its cell estimated from like compounds, by learned potentials and a fit to DFT's volumes"}, "values": {"band_gap_eV": 0.0, "gap_of_one_spin_eV": 7.82, "sizes_of_the_largest_moments_within_atomic_spheres_μB": {"Zn": 0.21, "F": 0.15}}, "ground_state": {"method": "r²SCAN", "program": "dft", "energy_above_hull_meV_per_atom": 0, "band_gap_eV": 0.0, "band_gap_with_spin_orbit_eV": 0.0, "magnetic_order": "ferromagnetic", "kind_of_order_is_decided_in_this_method": false}, "notes_on_the_results": {"notes": ["The bands touch, cross or nearly do, so any gap is under 0.05 eV.", "The band edges aren't followed once the gap has closed, so how far the bands overlap or have crossed is unknown.", "It is a half-metal in HSE06: the majority spin has a gap of 7.82 eV, with the Fermi level about 1.2 eV above the gap's lower edge.", "In r²SCAN it is a half-metal too.", "The remaining notes are on the crystal's structure and ground state.", "The magnetic order is undecided, since the lowest states are too close to rank with confidence.", "The ground state's Fermi level lies about 0.3 eV below a gap of about 5.8 eV, with 2 holes between them for every 18 atoms."]}, "run_times": {"this_property": ["HSE06 single point with band energies (18 atoms, 3×3×3 k-mesh, bands at 8 k-points, spin-polarised): 53 s on 32 vCPUs (Intel Xeon)."]}}